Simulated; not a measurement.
{"reaction": "Ru(CO)3 + N2H4 → Ru(NH2)2(CO)3", "what": "Oxidative addition in the gas: the metal inserts into the N–NH2 bond of N2H4.", "about": "One reaction of two uncharged molecules in the gas. The first is a precursor for atomic layer or chemical vapour deposition, a fragment of one or the product of its earlier exchanges, and the other a co-reactant, etchant, by-product or radical that it may meet. Such reactions run where doses overlap, and are only analogues of those on a surface. The reaction was listed by rule, so the same pair may react faster in another way, and its molecules may never have been made. Each is taken as a monomer, though some, such as BH3 and many of Al's, dimerise. Formulas show which atoms are joined, and no multiple bonds.", "method": {"program": "PySCF 2.15.1, in Gaussian basis sets with density fitting. Elements beyond Kr have scalar-relativistic core potentials, and lighter ones no relativity.", "search": "The learned potential OrbMol-v2 searched each molecule's shapes, conformers and spins. It sought the path from random guesses with the bonds half made, and by drawing the free molecules together, and followed each saddle down on both sides. Isomers of one complex are taken to interconvert freely.", "structures": "The lowest few forms of each molecule and the lowest path's saddles were relaxed in ωB97X-D3(BJ), in def2-TZVP with def2-SVP on C and H. So were that path's intermediates, and the reactants' complex and the deepest one where the potential binds them by over 34 kJ/mol, in one whole spin. That functional also gave the harmonic vibrations (by finite differences), the dipoles, the Mayer bond orders and the Hirshfeld charges, whose free atoms are spherical, spin-restricted Hartree–Fock ones.", "energies": "Single points on those structures in def2-TZVPD, with no counterpoise correction. ωB97M-V is the main method, and each molecule has the spin that is lowest in it. Open shells are unrestricted, and so is a singlet saddle, pair's complex or molecule with a partly filled d shell, where ωB97X-D3(BJ) finds that lower. Those states were tested for stability only in that functional, from which the others start. The d⁰ molecules of Cr, Ru and Os were tested too, unless a doubt says otherwise, but are taken as open shells only where all four functionals prefer that by 8 kJ/mol or more, since exact exchange favours it. Other singlet molecules are restricted and untested. r²SCAN has no exact exchange, and usually puts barriers too low. Spin–orbit coupling is left out, but for the levels of free O, OH and halogen atoms, which are from separate first-order PBE0 runs in our DFT code.", "CCSD(T)": "On restricted Hartree–Fock orbitals with a frozen core, in def2-TZVPP, plus MP2's change on going to def2-QZVPP. It isn't extrapolated to a complete basis. Transition metals' outer s and p shells, and the d shells of Ga to Br and In to I, are correlated in these valence bases with no counterpoise correction, which overbinds their saddles and complexes (by up to 26 kJ/mol, or 39%, in a few tests in MP2).", "thermal_terms": "Ideal gases at 1 bar, of rigid rotors with unscaled harmonic vibrations, each in one conformer. The entropy of modes under about 100 cm⁻¹ is damped by Grimme's formula. All the methods share these terms.", "rates": "Transition-state theory from the free reactants over each saddle, with Eckart's tunnelling. That is in series with their meeting, as hard spheres 5 Å across, and with the products' parting, by detailed balance with such a meeting (or for a single product, with its falling apart at kT/h). They're forward rates, in the limit of high pressure, with any complex in a steady state. An error of 10 kJ/mol changes one eightfold at 300 °C. The shared entropies' error can be tenfold too, and isn't in the spread."}, "known_errors": ["Against measurements on small molecules, ωB97M-V missed three of our five marks. Its reaction enthalpies are off by 7 kJ/mol on average (8%) in 27 cases with no transition metal, which passed, and by 20 (24%) in 14 with one, which missed. Its 16 rates of abstraction are off threefold on average, which passed. Its 12 other rates are off twentyfold, and their changes between like cases by 106%, which missed. The worst are its only two of transition metals: Ti(NMe2)4 with NH3 is ten million times too slow, for no known reason, and Fe(CO)4 with H2, which changes spin, 20,000 times too fast. Its 20 activation energies are off by 7 kJ/mol (42%), which missed. In that order CCSD(T), which lacks that Ti case, is off by 6%, 16%, elevenfold, eightfold and 21%. Four more cases have no calculated rate. Nearly all the rates are of silanes and germanes, and none is of Mo, W, Ru, Rh or Ir, nor of an exchange between centres, a silylation, an addition to an oxo or a transfer of O.", "In 47 random cases with a rate, most of them small, a separate search from other random starts gave one over ten times higher in 1 (2%), by 300,000 times, and over ten times lower in 2.", "DFT refines only the potential's lowest saddle for a stage, unless that fails. "], "molecules": {"Ru(CO)3": {"spin": "singlet", "other_spins_over_it_kJ_mol": {"triplet": {"ωB97M-V": 24.8, "PW6B95-D3(BJ)": 34.9, "PBE0-D3(BJ)": 30.8, "r²SCAN-D4": 33.9}}, "charges_e": ["Ru +0.20"], "dipole_D": 2.7, "symmetry_number": 1}, "N2H4": {"spin": "singlet", "reacting_bonds": ["N–N 1.42 Å, order 1.08"], "charges_e": ["N -0.23"], "dipole_D": 2.04, "symmetry_number": 2}, "Ru(NH2)2(CO)3": {"spin": "singlet", "reacting_bonds": ["Ru–N 1.98 Å, order 0.93"], "charges_e": ["Ru +0.42"], "dipole_D": 1.11, "symmetry_number": 1}}, "the_parted_bond_in_the_product": "N–N 2.68 Å, order 0.00", "reaction_enthalpy_at_298_K_kJ_mol": {"ωB97M-V": -231.8, "PW6B95-D3(BJ)": -222.4, "PBE0-D3(BJ)": -229.0, "r²SCAN-D4": -265.5, "CCSD(T)": -244.9, "range": "43.1 kJ/mol, 18% of their mean size", "signs": "agree"}, "of_which_zero_point_kJ_mol": -0.3, "reaction_entropy_at_298_K_J_mol_K": -171.0, "ωB97M-V_reaction_free_energy_at_1_bar_kJ_mol": {"100 °C": -167.7, "200 °C": -150.6, "300 °C": -134.0, "400 °C": -117.6}, "paths": [{"whole_spin": "singlet", "tries": 256, "path": "The lowest found. A lower one may exist.", "stages": [{"saddle_between": "the reactants' complex and the product, by descents in DFT", "imaginary_mode_cm-1": "1236i", "enthalpy_over_the_free_reactants_at_298_K_kJ_mol": {"ωB97M-V": -0.9, "PW6B95-D3(BJ)": -8.7, "PBE0-D3(BJ)": -13.7, "r²SCAN-D4": -54.1, "CCSD(T)": -30.3, "range": "53.2 kJ/mol, 247% of their mean size", "signs": "too near zero to tell"}, "of_which_zero_point_kJ_mol": -2.5, "entropy_at_298_K_J_mol_K": -179.7, "parting": ["N–N 1.89 Å, order 0.57"], "forming": ["Ru–N 2.03 Å, order 0.56", "Ru–N 2.19 Å, order 0.51"], "charge_on_the_first_reactants_atoms_e": -0.09, "spin_on_them": -0.41, "structure_Å": "Ru 0.00 0.00 0.00; C 1.59 -0.17 0.99; O 2.58 -0.23 1.57; C 0.52 -1.52 -1.07; O 0.80 -2.47 -1.65; C -0.86 0.80 1.54; O -1.38 1.20 2.48; N -1.55 0.46 -1.23; H -1.70 0.07 -2.15; H -2.31 1.09 -1.00; N -0.08 1.62 -1.48; H 0.06 1.48 -2.47; H -0.55 2.50 -1.33"}], "lowest_complexes_found": [{"what": "the reactants' complex", "enthalpy_over_the_free_reactants_at_298_K_kJ_mol": {"ωB97M-V": -143.7, "PW6B95-D3(BJ)": -140.5, "PBE0-D3(BJ)": -148.4, "r²SCAN-D4": -154.9, "range": "14.4 kJ/mol, 10% of their mean size", "signs": "agree"}, "entropy_at_298_K_J_mol_K": -161.6, "parting": ["N–N 1.43 Å, order 1.07"], "forming": ["Ru–N 2.20 Å, order 0.33", "Ru–N 3.07 Å, order 0.00"], "charge_on_the_first_reactants_atoms_e": -0.23}]}], "rates": {"°C": [100, 200, 300, 400], "log10_rate_constant_cm3_per_molecule_and_s": {"ωB97M-V": [-15.7, -15.5, -15.4, -15.2], "PW6B95-D3(BJ)": [-14.6, -14.7, -14.6, -14.6], "PBE0-D3(BJ)": [-13.9, -14.1, -14.2, -14.2], "r²SCAN-D4": [-9.4, -9.8, -10.5, -11.1], "CCSD(T)": [-11.6, -12.3, -12.7, -12.9], "range": [6.3, 5.7, 4.9, 4.1]}, "ωB97M-V_log10_chance_per_collision": [-6.3, -6.2, -6.1, -6.0], "ωB97M-V_limited_at_300_°C_by": "a saddle", "ωB97M-V_tunnelling_factor_at_the_highest_saddle": [0.99, 0.95, 0.93, 0.93]}, "doubts": ["A single product has to lose its energy in collisions, so at a reactor's low pressure the rate can be far lower, or the product may fall apart in another way.", "Some of these results are doubtful; see the notes after them."], "notes_on_the_results": {"doubts": ["The singlet saddle mixes spins (⟨S²⟩ is 0.25 in ωB97M-V, for 0), so one determinant describes it poorly, and nothing was projected out.", "DFT didn't confirm the potential's lowest saddle for a stage of the singlet path, so the one given is from its next, which was up to 39 kJ/mol higher."]}, "run_times": ["search over shapes, conformers and spins, with the learned potential OrbMol-v2, 3 runs (6 to 13 atoms): 16 to 92 s each on 4 vCPUs (AMD EPYC).", "ωB97X-D3(BJ) relaxations and vibrations, and single points in four functionals, in PySCF (7 atoms): 2,495 s on 16 vCPUs (Intel Xeon).", "ωB97X-D3(BJ) relaxations and vibrations, and single points in four functionals, in PySCF (6 atoms): 35 s on 4 vCPUs (AMD EPYC).", "ωB97X-D3(BJ) relaxations and vibrations, and single points in four functionals, in PySCF (13 atoms): 1,422 s on 8 vCPUs (AMD EPYC).", "search for a reaction's path, with the learned potential OrbMol-v2, 3 runs (13 atoms): 353 to 540 s each on 16 vCPUs (AMD EPYC).", "ωB97X-D3(BJ) saddle search and vibrations, and single points in four functionals, in PySCF (13 atoms): 10,466 s on 8 vCPUs (AMD EPYC).", "ωB97X-D3(BJ) relaxation of a complex, its vibrations, and single points in four functionals, in PySCF (13 atoms): 1,281 s on 8 vCPUs (AMD EPYC).", "CCSD(T) in a triple-zeta basis, and MP2 in that and a quadruple-zeta one, in PySCF, 2 runs (13 atoms): 2,457 to 3,876 s each on 32 vCPUs (AMD EPYC, Intel Xeon).", "CCSD(T) in a triple-zeta basis, and MP2 in that and a quadruple-zeta one, in PySCF (7 atoms): 1,041 s on 8 vCPUs (AMD EPYC).", "CCSD(T) in a triple-zeta basis, and MP2 in that and a quadruple-zeta one, in PySCF (6 atoms): 22 s on 4 vCPUs (AMD EPYC)."]}